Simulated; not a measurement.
{"formula": "Cs2TiPo3O12", "space_group": "R-3m", "property": "orbital make-up of the electronic states", "method": {"name": "r²SCAN, with Löwdin's projections of the states", "program": "our DFT code", "known_error": "In our tests on 61 crystals, our DFT code and VASP agreed within 0.05 eV on a centre and 1 point on a share nine times in ten, but another choice of orbitals often changes a share by 10 to 60% of itself, and typically moves a centre by 0.1 eV, or by 0.3 for an early metal's d and 0.7 for a metal's p."}, "notes": ["Our DFT code projects the states on free atoms' orbitals, made orthogonal by Löwdin's method, and our own script averages over energy, so counts and shares are approximate.", "A shell's centre is the mean energy of the middle 80% of its filled states, over all its element's atoms, and its marks are the means around their 10% and 90% points. Its count includes its share of the bonds, so a formally empty shell has one too.", "What a shell has below the lowest energy that is counted, as in the 2s bands of N, O and F, is left out, so its count can be short.", "Energies are from the valence-band top, and states are counted down to −12 eV, or −17 for Cs 5p. A shell may have gaps between its marks, so its centre is a mean and needn't be a level. Weight in a distant band can pull a mark far out, and the centre too.", "The shares of the highest filled and the lowest empty state are means over any states that are degenerate with them. Those within 0.3 eV can differ, since a flatter band nearby can outweigh that state.", "The rest of the states lies in shells that aren't named, such as most elements' outer s, or in no orbital, as between the atoms. Most metals' empty p shells aren't projected on, so their neighbours' counts and shares take in part of that weight.", "The empty d shell of Cs isn't projected on, so the other atoms' shares take in part of that weight.", "These states are calculated without spin–orbit coupling, which would split Cs 5p and Po 6p.", "The remaining notes are on the crystal's structure and ground state.", "Nearly all the compounds of Po from which the hull is built are copies of like elements' compounds, so a missing competing phase is likelier than usual."], "caution": "The crystal's structure or ground state is in some doubt; see the notes after the results.", "values": {"filled_shells": {"Cs 5p": {"electrons_per_atom": 6.0, "centre_eV": -5.72, "lower_mark_eV": -5.9, "upper_mark_eV": -4.9}, "Ti 3d": {"electrons_per_atom": 2.0, "centre_eV": -2.8, "lower_mark_eV": -5.3, "upper_mark_eV": -1.2}, "Po 6p": {"electrons_per_atom": 1.3, "centre_eV": -4.76, "lower_mark_eV": -6.4, "upper_mark_eV": -2.7}, "O 2p": {"electrons_per_atom": 4.9, "centre_eV": -1.93, "lower_mark_eV": -5.1, "upper_mark_eV": -0.4}}, "shares_within_0.3_eV_of_the_valence_band_top_percent": {"O 2p": 98, "Po 6p": 1, "the rest": 2}, "shares_within_0.3_eV_of_the_conduction_band_bottom_percent": {"O 2p": 67, "Ti 3d": 4, "the rest": 29}, "shares_of_the_highest_filled_state_percent": {"O 2p": 98, "the rest": 1}, "shares_of_the_lowest_empty_state_percent": {"O 2p": 66, "Ti 3d": 3, "the rest": 31}}, "structure": {"cell": {"a": 7.567, "c": 17.956}, "sites": [["Cs", "6c", 0, 0, 0.3683], ["Ti", "3a", 0, 0, 0], ["Po", "9d", 0.5, 0, 0.5], ["O", "18h", 0.1237, 0.8763, 0.9399], ["O", "18h", 0.1321, 0.8679, 0.1971]], "relaxed_in": "r²SCAN", "starting_structure": "a guess, made by putting other elements into another crystal's structure, with its cell estimated from like compounds, by learned potentials and a fit to DFT's volumes"}, "ground_state": {"method": "r²SCAN", "program": "our DFT code", "energy_above_hull_meV_per_atom": 62, "magnetic_order": "none"}, "notes_on_the_results": {"notes": ["The highest energy at which Cs 5p holds most of the states is −5.50 eV, with no empty range between that and the next filled states.", "The remaining notes are on the crystal's structure and ground state.", "Spin–orbit coupling narrows the gap in r²SCAN little, if at all. In our tests on such compounds of Pb, Bi or Po, that gap was typically 20 to 30% narrower than HSE06's, which may itself be too wide."]}, "run_times": {"this_property": ["Our DFT code, r²SCAN single point with density of states (18 atoms, 5×5×5 k-mesh, 9×9×9 k-mesh for the density of states): 42 s on 16 vCPUs (Intel Xeon)."]}}